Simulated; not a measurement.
{"series": "Local modes of Al on a site of Y paired with another defect, in bixbyite Y₂O₃", "what_changes": "the partner, with the pair's charge", "about": "These values are gathered from the members' own records, and the series may have further members that aren't given here. A pair of members is compared in the methods that have both. The methods disagree on it if two put it in opposite orders, each by more than any stated margin, and it's otherwise too close to tell if one is within that margin. Signs are counted likewise. A percentage is null where the mean size is within the margin. Agreement between methods doesn't show that they're right.", "quantities": [{"quantity": "the harmonic wavenumber of the highest local vibrational mode of the defect's light atoms and their neighbours, in cm⁻¹", "methods_and_checks": ["Plane-wave PAW DFT in VASP, by finite displacements, in cells of 64 to 224 sites. Each method relaxes the defect itself, on one fixed lattice. A mode counts as local only outside the host's phonon bands, so a defect with none may still vibrate faster than one whose mode lies in a gap between them. Another method's value is for the mode that is highest in r²SCAN, though it may not be that method's own highest. It's r²SCAN's value times their ratio, which may be from a smaller cell or fewer k-points. A small v is a vacancy. For modes of heavier atoms, r²SCAN passed a check against 45 measured lines in semiconductors, with none in an oxide. It found no mode for one. Its harmonic values of the rest were 2.0% off on average and 9% at worst, and its changes between defects in one host were 8% off, with the right sign in 269 of the 270 that were over 3%. HSE06 was about 2% off, and PBEsol and RPBE 3 to 4% too low."], "members": [{"member": "Al_Y–v_O(+1)", "note": "In r²SCAN it lies 4% above the host's phonon bands, but so near them that the longest longitudinal optical waves, which the cell lacks, may reach it. The light atom with the largest share is Al (16%), which is nearest to O at 1.83 Å and O at 1.85 Å.", "r²SCAN": 646.0, "HSE06": 641.0, "PBEsol": 616.0, "RPBE": 632.0}, {"member": "Al_Y–v_O(+2)", "note": "In r²SCAN it lies 7% above the host's phonon bands. The light atom with the largest share is Al (34%), which is nearest to O at 1.82 Å and O at 1.83 Å. Its form may be metastable in r²SCAN.", "r²SCAN": 665.0, "HSE06": 669.0, "PBEsol": 635.0}, {"member": "Al_Y–v_O(-2)", "note": "In r²SCAN it lies 5% above the host's phonon bands, but so near them that the longest longitudinal optical waves, which the cell lacks, may reach it. The light atom with the largest share is Al (15%), which is nearest to O at 1.83 Å and O at 1.83 Å.", "r²SCAN": 652.0, "HSE06": 647.0, "PBEsol": 618.0, "RPBE": 631.0}, {"member": "Al_Y–v_O(0)", "note": "In r²SCAN it lies 1% above the host's phonon bands, but so near them that the longest longitudinal optical waves, which the cell lacks, may reach it. It's mostly a motion of the atoms about the light ones. The defect has another mode, which lies higher and above the bands, but has no value here.", "r²SCAN": 626.0, "HSE06": 622.0, "PBEsol": 597.0, "RPBE": 609.0}, {"member": "Al_Y–v_Y(-3)", "note": "In r²SCAN it lies 21% above the host's phonon bands. The light atom with the largest share is Al (24%), which is nearest to O at 1.77 Å and O at 1.82 Å.", "r²SCAN": 748.0, "HSE06": 745.0, "PBEsol": 719.0, "RPBE": 724.0}, {"member": "Al_Y–N_O(0)", "note": "In r²SCAN it lies 4% above the host's phonon bands, but so near them that the longest longitudinal optical waves, which the cell lacks, may reach it. The light atom with the largest share is Al (12%), which is nearest to O at 1.84 Å and O at 1.85 Å.", "r²SCAN": 645.0, "HSE06": 643.0, "PBEsol": 616.0, "RPBE": 632.0}, {"member": "Al_Y–F_O(+1)", "note": "In r²SCAN it lies 6% above the host's phonon bands, but so near them that the longest longitudinal optical waves, which the cell lacks, may reach it. The light atom with the largest share is Al (19%), which is nearest to O at 1.83 Å and O at 1.85 Å.", "r²SCAN": 654.0, "HSE06": 649.0, "PBEsol": 623.0, "RPBE": 641.0}, {"member": "Al_Y–F_O(-1)", "note": "In r²SCAN it lies 6% above the host's phonon bands. The light atom with the largest share is Al (21%), which is nearest to O at 1.82 Å and O at 1.83 Å. Its form may be metastable in r²SCAN.", "r²SCAN": 659.0, "HSE06": 653.0, "PBEsol": 626.0, "RPBE": 645.0}, {"member": "Al_Y–F_O(0)", "note": "In r²SCAN it lies 6% above the host's phonon bands, but so near them that the longest longitudinal optical waves, which the cell lacks, may reach it. The light atom with the largest share is Al (18%), which is nearest to O at 1.83 Å and O at 1.84 Å.", "r²SCAN": 653.0, "HSE06": 648.0, "PBEsol": 621.0, "RPBE": 639.0}, {"member": "Al_Y–Al_Y(0)", "note": "In r²SCAN it lies 7% above the host's phonon bands. The light atom with the largest share is Al (16%), which is nearest to O at 1.82 Å and O at 1.83 Å. Its form may be metastable in r²SCAN.", "r²SCAN": 660.0, "HSE06": 659.0, "PBEsol": 631.0, "RPBE": 642.0}, {"member": "Al_Y–Ca_Y(-1)", "note": "In r²SCAN no such mode was found. The defect has another mode, which lies higher and above the bands, but has no value here."}, {"member": "Al_Y–Ge_Y(+1)", "note": "In r²SCAN it lies 3% above the host's phonon bands, but so near them that the longest longitudinal optical waves, which the cell lacks, may reach it. It's mostly a motion of the atoms about the light ones. The defect has another mode, which lies higher and above the bands, but has no value here.", "r²SCAN": 637.0, "HSE06": 638.0, "PBEsol": 606.0, "RPBE": 614.0}, {"member": "Al_Y–Ge_Y(-1)", "note": "In r²SCAN it lies 10% above the host's phonon bands. The light atom with the largest share is Al (21%), which is nearest to O at 1.80 Å and O at 1.82 Å.", "r²SCAN": 678.0, "HSE06": 675.0, "PBEsol": 644.0, "RPBE": 655.0}, {"member": "Al_Y–Zr_Y(+1)", "note": "In r²SCAN it lies 10% above the host's phonon bands. The light atom with the largest share is Al (26%), which is nearest to O at 1.81 Å and O at 1.82 Å. Its form may be metastable in r²SCAN. The defect has another mode, which lies higher and above the bands, but has no value here.", "r²SCAN": 679.0, "HSE06": 674.0, "PBEsol": 646.0, "RPBE": 656.0}, {"member": "Al_Y–Zr_Y(+2)", "note": "In r²SCAN it lies 1% above the host's phonon bands, but so near them that the longest longitudinal optical waves, which the cell lacks, may reach it. The light atom with the largest share is Al (14%), which is nearest to O at 1.84 Å and O at 1.84 Å. The defect has another mode, which lies higher and above the bands, but has no value here.", "r²SCAN": 626.0, "HSE06": 624.0, "PBEsol": 592.0, "RPBE": 610.0}, {"member": "Al_Y–Zr_Y(-1)", "note": "In r²SCAN it lies 6% above the host's phonon bands. The light atom with the largest share is Al (23%), which is nearest to O at 1.82 Å and O at 1.85 Å. Its form may be metastable in r²SCAN. The defect has another mode, which lies higher and above the bands, but has no value here.", "r²SCAN": 659.0, "HSE06": 650.0, "PBEsol": 623.0, "RPBE": 642.0}, {"member": "Al_Y–Hf_Y(+1)", "note": "In r²SCAN it lies 10% above the host's phonon bands. The light atom with the largest share is Al (26%), which is nearest to O at 1.81 Å and O at 1.82 Å. Its form may be metastable in r²SCAN. The defect has another mode, which lies higher and above the bands, but has no value here.", "r²SCAN": 678.0, "HSE06": 674.0, "PBEsol": 646.0, "RPBE": 654.0}, {"member": "Al_Y–Hf_Y(-1)", "note": "In r²SCAN it lies 20% above the host's phonon bands. The light atom with the largest share is Al (27%), which is nearest to O at 1.76 Å and O at 1.79 Å.", "r²SCAN": 743.0, "HSE06": 735.0, "PBEsol": 695.0, "RPBE": 703.0}, {"member": "Al_Y–Hf_Y(0)", "note": "In r²SCAN it lies 12% above the host's phonon bands. The light atom with the largest share is Al (24%), which is nearest to O at 1.81 Å and O at 1.81 Å. The defect has another mode, which lies higher and above the bands, but has no value here.", "r²SCAN": 692.0, "HSE06": 688.0, "PBEsol": 656.0, "RPBE": 668.0}], "agreement": {"margin": 10.0, "all methods": {"on_each_member's_sign": {"agree": 18, "disagree": 0}, "on_each_pair's_order": {"agree": 104, "disagree": 0, "too_close_to_tell": 49}}, "HSE06 against r²SCAN": {"on_each_member's_sign": {"agree": 18, "disagree": 0}, "on_each_pair's_order": {"agree": 113, "disagree": 0, "too_close_to_tell": 40}, "mean_difference": -3.67, "mean_absolute_difference_as_percent_of_the_mean_size": 0.6, "mean_absolute_difference_in_changes_between_members_as_percent_of_their_mean_size": 9.3}, "PBEsol against r²SCAN": {"on_each_member's_sign": {"agree": 18, "disagree": 0}, "on_each_pair's_order": {"agree": 113, "disagree": 0, "too_close_to_tell": 40}, "mean_difference": -32.8, "mean_absolute_difference_as_percent_of_the_mean_size": 4.9, "mean_absolute_difference_in_changes_between_members_as_percent_of_their_mean_size": 12.0}, "RPBE against r²SCAN": {"on_each_member's_sign": {"agree": 17, "disagree": 0}, "on_each_pair's_order": {"agree": 99, "disagree": 0, "too_close_to_tell": 37}, "mean_difference": -19.9, "mean_absolute_difference_as_percent_of_the_mean_size": 3.0, "mean_absolute_difference_in_changes_between_members_as_percent_of_their_mean_size": 18.9}}}]}